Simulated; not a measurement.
{"formula": "Ba2BiCmO6", "space_group": "P2_1/c", "property": "magnetic ground state among collinear orders", "method": {"name": "r²SCAN", "program": "dft", "known_error": "On compounds of Ce, Yb and the actinides in our tests, it told rightly whether a magnet has a net moment or is an antiferromagnet in 29 of 41, and gave moments to 30 of 43 that have no magnetic order."}, "notes": ["The moments are spins alone, and a site's is that within a sphere whose radius is about 0.4 of its atom's shortest bond.", "The values with spin–orbit coupling rest on a further run, with no atom moved and the spins started along c. All the others leave it out.", "Nearly all the compounds of Cm from which the hull is built are copies of like elements' compounds, so a missing competing phase is likelier than usual.", "The ground state's band edges weren't searched for again with spin–orbit coupling, so its gap with that may be too wide. The ground state's two gaps alone don't show whether spin–orbit coupling has inverted the bands.", "With spin–orbit coupling a gap in r²SCAN is usually too narrow, unless the bands are inverted, so it needn't be nearer the real one than the gap without."], "caution": "Some of these results are doubtful; see the notes after them.", "values": {"magnetic_order": "antiferromagnetic", "kind_of_order_is_decided_in_this_method": true, "net_moment_μB_per_formula_unit": 0.0, "site_moments_μB": {"Cm": [6.25, -6.25]}, "with_spin_orbit": {"sizes_of_spin_moments_μB": {"Cm": 6.05}}, "without_it_on_the_same_k_points": {"sizes_of_spin_moments_μB": {"Cm": 6.25}}, "list_of_orders": [{"order": "the ground state's order (spins opposed in 2/3 of the Cm–Cm pairs at 6.15 Å, half at 6.17 Å and all at 6.19 Å)", "energy_meV_per_magnetic_atom": -12.4}, {"order": "spins opposed in 2/3 of the Cm–Cm pairs at 6.15 Å, all at 6.17 Å and none at 6.19 Å", "energy_meV_per_magnetic_atom": -11.9}, {"order": "spins opposed in 2/3 of the Cm–Cm pairs at 6.15 Å, half at 6.17 Å and none at 6.19 Å", "energy_meV_per_magnetic_atom": -10.8}, {"order": "spins opposed in 2/3 of the Cm–Cm pairs at 6.15 Å, none at 6.17 Å and all at 6.19 Å", "energy_meV_per_magnetic_atom": -10.7}, {"order": "parallel spins", "energy_meV_per_magnetic_atom": 0}]}, "structure": {"cell": {"a": 6.189, "b": 6.148, "c": 10.637, "beta": 125.28}, "sites": [["Ba", "4e", 0.2435, 0.0096, 0.7488], ["Bi", "2a", 0, 0, 0], ["Cm", "2d", 0.5, 0, 0.5], ["O", "4e", 0.1895, 0.2453, 0.464], ["O", "4e", 0.2155, 0.7285, 0.4641], ["O", "4e", 0.3058, 0.006, 0.2392]], "relaxed_in": "r²SCAN", "starting_structure": "a guess, made by putting other elements into another crystal's structure, with its cell estimated from like compounds, by learned potentials and a fit to DFT's volumes"}, "ground_state": {"method": "r²SCAN", "program": "dft", "energy_above_hull_meV_per_atom": 0}, "notes_on_the_results": {"notes": ["By their coarse meshes of k-points, the list's energies can be several meV off.", "Spins are opposed in 2/3 of the Cm–Cm pairs at 6.14 Å and in half at 6.17 Å. The spins form alternating (1 1 −1) layers, 4.4 Å apart. With its spins parallel, the net moment is 7.00 μB per formula unit, which counts the spin outside the spheres too.", "This is the lowest state found from eight collinear starts. The list's distances and energies, per Cm, are from rougher runs with fewer k-points, on the structure relaxed from parallel spins. With the two compared states relaxed and with the full k-points, this state lies 12.8 meV per Cm below parallel spins. The list leaves out further states, from −10.5 up.", "At its size, the gap in r²SCAN is typically 20 to 40% too narrow, by our tests, and can be under half the real one."]}}